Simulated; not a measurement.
{"series": "Clusters of 6 Mo atoms", "what_changes": "the substrate", "about": "These values are gathered from the members' own records, and the series may have further members that aren't given here. A pair of members is compared in the methods that have both. The methods disagree on it if two put it in opposite orders, each by more than any stated margin, and it's otherwise too close to tell if one is within that margin. Signs are counted likewise. A percentage is null where the mean size is within the margin. Agreement between methods doesn't show that they're right.", "quantities": [{"quantity": "heaped less flat, for the whole cluster (positive if flat is lower), in eV", "methods_and_checks": ["Slab DFT in our DFT code, on the lowest flat and heaped clusters that a search with learned potentials and DFT found. Each semilocal method relaxed those, and any hybrid's or VASP's values are single points. A positive binding is a gain. One that breaks or much stretches a bond of the slab counts as reacted, and is used only where no other was found, or where most clusters react. A cluster is heaped if an atom sits on top of others, or stands over 1.2 Å above one and clearly further from the slab, so an upright one counts. Any other is called flat, and can be tilted, puckered or even three-dimensional. Either may be a saddle. This method missed our own marks against measurements. In r²SCAN+rVV10, dimers' binding on metals had a median error of 47% (0.09 eV; always guessing the measured median gives 34%), too strong in 6 of 14, with the right sign in 10 of 11 changes over 0.1 eV. Lone atoms' binding, nearly all on metals, had a median error of 26% (0.53 eV; always guessing the measured median gives 15%), too strong in 21 of 26, with the right sign in 48 of 62 changes over 0.1 eV. Whether the flat cluster of six is the lower gave the observed wetting in 50 of 59 pairs, and wrongly said 'wets' in 9 and 'does not wet' in 0, while guessing that metals alone are wetted gets 50. No nitride, silica or passivated face was among these. The search can miss a form's lowest cluster, and the slab, its mesh or a sheet's cell can be too small. A search of twice the effort from another seed, on 25 random pairs whose surface mostly stays intact, ended over 0.1 eV lower for 8 of 129 structures and as much higher for 1 (by at most 1.2 eV, or 11% of that one's binding against free atoms). It found 6 forms that the first hadn't, and missed 3. With a denser mesh (and a metal one layer thicker) or a wider sheet, the binding per atom of 12 clusters of four against free atoms moved by at most 0.09 eV (2%). Heaped less flat moved by at most 0.11 eV (10% of its mean size), but for one case whose new search missed the lowest heap, by 2.0 eV."], "members": [{"member": "Ag(111)", "note": "A reacted structure lies 0.4 eV lower in r²SCAN+rVV10. Its own record lists doubts.", "r²SCAN+rVV10": -0.1, "RPBE": -0.24, "PBEsol": -0.06}, {"member": "Al(111)", "note": "A reacted structure lies 6.1 eV lower in r²SCAN+rVV10. Its own record lists doubts.", "r²SCAN+rVV10": -0.39, "RPBE": -0.56, "PBEsol": -0.51}, {"member": "Co(0001)", "note": "Its own record lists doubts.", "RPBE": 0.48, "r²SCAN+rVV10": 0.61}, {"member": "Cu(100)", "note": "Its own record lists doubts.", "r²SCAN+rVV10": 1.26, "RPBE": 0.95, "PBEsol": 1.26}, {"member": "Cu(111)", "note": "A reacted structure lies 0.5 eV lower in r²SCAN+rVV10. Its own record lists doubts.", "r²SCAN+rVV10": 0.24, "RPBE": 0.1, "PBEsol": 0.25}, {"member": "Ir(111)", "note": "Its own record lists doubts.", "r²SCAN+rVV10": 0.83, "RPBE": 0.55, "PBEsol": 0.82}, {"member": "Mo(110)", "r²SCAN+rVV10": 2.0, "RPBE": 1.8, "PBEsol": 2.0}, {"member": "Pt(111)", "note": "A reacted structure lies 2.1 eV lower in r²SCAN+rVV10. Its own record lists doubts.", "r²SCAN+rVV10": 0.53, "RPBE": 0.33, "PBEsol": 0.53}, {"member": "Rh(111)", "note": "Its own record lists doubts.", "PBEsol": 0.81, "r²SCAN+rVV10": 0.8, "RPBE": 0.61}, {"member": "Ru(0001)", "r²SCAN+rVV10": 1.22, "RPBE": 0.95, "PBEsol": 1.19}, {"member": "Ru(0001), with a quarter layer of O in hcp hollows (2×2)", "note": "A reacted structure lies 8.6 eV lower in r²SCAN+rVV10. Its own record lists doubts.", "r²SCAN+rVV10": 0.77}, {"member": "Ta(110)", "r²SCAN+rVV10": 1.54, "RPBE": 1.5, "PBEsol": 1.6}, {"member": "Ti(0001)", "note": "A reacted structure lies 0.3 eV lower in PBEsol. Its own record lists doubts.", "PBEsol": 0.57, "r²SCAN+rVV10": 0.6, "RPBE": 0.49}, {"member": "TiN(111), with a full layer of NH in the places of the next N", "note": "A reacted structure lies 7.3 eV lower in r²SCAN+rVV10. Its own record lists doubts.", "r²SCAN+rVV10": -4.19, "RPBE": -4.56, "PBEsol": -4.65}, {"member": "TiN(111), with a full layer of O in the places of the next N", "note": "Its own record lists doubts.", "r²SCAN+rVV10": -0.12, "RPBE": -0.52, "PBEsol": -0.54}, {"member": "W(110)", "note": "Its own record lists doubts.", "r²SCAN+rVV10": 2.05, "RPBE": 1.7, "PBEsol": 2.0}, {"member": "a free monolayer of MoS₂, with one top S in 16 missing", "note": "Its flat form's atoms differ in height by 1.7 Å, so that form isn't a level layer. Its own record lists doubts.", "r²SCAN+rVV10": -0.84, "PBEsol": -0.98, "rev-vdW-DF2": -0.79, "HSE06+D3(BJ)": -0.12}, {"member": "bare AlN(10-10)", "note": "Its flat form's atoms differ in height by 0.9 Å, so that form isn't a level layer. Its own record lists doubts.", "r²SCAN+rVV10": 0.89, "PBEsol": 0.69, "rev-vdW-DF2": 0.68, "HSE06+D3(BJ)": 1.01}, {"member": "bare C54-TiSi₂(001)", "note": "A reacted structure lies 2.6 eV lower in r²SCAN+rVV10. Its own record lists doubts.", "r²SCAN+rVV10": -0.13, "RPBE": -0.21, "PBEsol": -0.12}, {"member": "bare CoSi₂(111), ending in a Si–Co–Si trilayer", "note": "Its flat form's atoms differ in height by 1.1 Å, so that form isn't a level layer. Its own record lists doubts.", "r²SCAN+rVV10": 0.08, "RPBE": -0.21}, {"member": "bare GaN(10-10)", "note": "Its flat form's atoms differ in height by 0.9 Å, so that form isn't a level layer. Its own record lists doubts.", "r²SCAN+rVV10": 0.72, "PBEsol": 0.3, "rev-vdW-DF2": 0.39, "HSE06+D3(BJ)": 0.85}, {"member": "bare IrO₂(110)", "note": "A reacted structure lies 1.6 eV lower in r²SCAN+rVV10. Its own record lists doubts.", "r²SCAN+rVV10": -0.08, "RPBE": -0.5, "PBEsol": -0.2}, {"member": "bare MgO(100)", "note": "Its flat form's atoms differ in height by 1.1 Å, so that form isn't a level layer. Its own record lists doubts.", "r²SCAN+rVV10": -1.35, "PBEsol": -1.72, "rev-vdW-DF2": -1.67, "HSE06+D3(BJ)": -0.69}, {"member": "bare NiAl(110)", "note": "In RPBE its lone adatom is another, from a wider search. Its own record lists doubts.", "r²SCAN+rVV10": 0.57, "RPBE": 0.4}, {"member": "bare RuAl(110)", "note": "Its own record lists doubts.", "PBEsol": 0.65, "r²SCAN+rVV10": 0.76, "RPBE": 0.46}, {"member": "bare RuO₂(110)", "note": "Its flat form's atoms differ in height by 0.9 Å, so that form isn't a level layer. A reacted structure lies 5.8 eV lower in PBEsol. In r²SCAN+rVV10 and RPBE its lone adatom is another, from a wider search. Its own record lists doubts.", "PBEsol": 0.31, "r²SCAN+rVV10": 0.17, "RPBE": -0.16}, {"member": "bare Si(100), with buckled dimers (p(2×2))", "note": "Its flat form's atoms differ in height by 1.9 Å, so that form isn't a level layer. A reacted structure lies 1.0 eV lower in r²SCAN+rVV10. Its own record lists doubts.", "r²SCAN+rVV10": -0.07, "HSE06+D3(BJ)": -0.1}, {"member": "bare Si₀.₅Ge₀.₅(100), with buckled dimers (p(2×2))", "note": "Its flat form's atoms differ in height by 1.3 Å, so that form isn't a level layer. Its heaped form reaches 2.1 Å deeper than the flat one, into the surface or a hollow of it, and so isn't a mound on top. A reacted structure lies 1.2 eV lower in r²SCAN+rVV10. Its own record lists doubts.", "r²SCAN+rVV10": -1.54, "PBEsol": -2.01, "rev-vdW-DF2": -1.64, "HSE06+D3(BJ)": -1.77}, {"member": "bare TaC(100)", "note": "Its own record lists doubts.", "r²SCAN+rVV10": 1.01, "RPBE": 0.74, "PBEsol": 1.01}, {"member": "bare TiC(100)", "note": "Its own record lists doubts.", "r²SCAN+rVV10": 1.52, "RPBE": 1.25, "PBEsol": 1.51}, {"member": "bare TiN(100)", "note": "Its own record lists doubts.", "r²SCAN+rVV10": 0.5, "RPBE": -0.21, "PBEsol": 0.45}, {"member": "bare TiN(111), ending in Ti", "note": "Its own record lists doubts.", "PBEsol": 0.99, "r²SCAN+rVV10": 0.98, "RPBE": 0.97}, {"member": "bare WC(0001), ending in W", "note": "Its own record lists doubts.", "r²SCAN+rVV10": 0.75, "RPBE": 0.68, "PBEsol": 0.69}, {"member": "bare ZrN(100)", "note": "Its own record lists doubts.", "r²SCAN+rVV10": -0.2, "RPBE": -0.78, "PBEsol": -0.32}, {"member": "bare cubic TaN(100), distorted", "note": "A reacted structure lies 0.6 eV lower in PBEsol. Its own record lists doubts.", "PBEsol": 0.39}, {"member": "bare hexagonal La₂O₃(0001)", "note": "Its flat form's atoms differ in height by 0.8 Å, so that form isn't a level layer. Its own record lists doubts.", "r²SCAN+rVV10": -0.51, "rev-vdW-DF2": -0.6, "HSE06+D3(BJ)": 0.15}, {"member": "bare monoclinic HfO₂(-111)", "note": "Its own record lists doubts.", "r²SCAN+rVV10": -1.33, "PBEsol": -1.66, "rev-vdW-DF2": -1.4, "HSE06+D3(BJ)": -0.91}, {"member": "bare monoclinic WO₃(001)", "note": "Its flat form's atoms differ in height by 0.8 Å, so that form isn't a level layer. Its own record lists doubts.", "r²SCAN+rVV10": -1.4, "PBEsol": -1.64, "rev-vdW-DF2": -1.74, "HSE06+D3(BJ)": -1.39}, {"member": "bare monoclinic ZrO₂(-111)", "note": "Its own record lists doubts.", "r²SCAN+rVV10": -1.35, "PBEsol": -1.37, "rev-vdW-DF2": -1.18, "HSE06+D3(BJ)": -0.88}, {"member": "bare rutile TiO₂(110)", "note": "Its own record lists doubts.", "r²SCAN+rVV10": -1.3, "PBEsol": -1.32, "rev-vdW-DF2": -1.44, "HSE06+D3(BJ)": -1.03}, {"member": "bare tetragonal W₂N(001), of the β-Mo₂N type", "note": "A reacted structure lies 1.5 eV lower in PBEsol. Its own record lists doubts.", "PBEsol": 0.07, "r²SCAN+rVV10": 0.28, "RPBE": -0.14}, {"member": "bare α-Al₂O₃(0001)", "note": "Its flat form's atoms differ in height by 1.6 Å, so that form isn't a level layer. Its own record lists doubts.", "r²SCAN+rVV10": -0.12, "PBEsol": -0.18, "rev-vdW-DF2": -0.16, "HSE06+D3(BJ)": 0.24}, {"member": "bare α-MoO₃(010)", "note": "Its heaped form reaches 1.3 Å deeper than the flat one, into the surface or a hollow of it, and so isn't a mound on top. In HSE06+D3(BJ) a structure is from another search. Its own record lists doubts.", "r²SCAN+rVV10": -0.59, "PBEsol": -0.58, "rev-vdW-DF2": -0.36, "HSE06+D3(BJ)": -0.91}, {"member": "bare β-Mo₂N(001)", "note": "Its own record lists doubts.", "PBEsol": 0.36, "r²SCAN+rVV10": 0.23, "RPBE": 0.25}, {"member": "bare β-Si₃N₄(0001)", "note": "Its flat form's atoms differ in height by 0.9 Å, so that form isn't a level layer. Its heaped form reaches 1.3 Å deeper than the flat one, into the surface or a hollow of it, and so isn't a mound on top. Its own record lists doubts.", "r²SCAN+rVV10": 0.64, "HSE06+D3(BJ)": 0.79}, {"member": "bare θ-TaN(0001), ending in Ta", "note": "Its own record lists doubts.", "PBEsol": 0.78, "r²SCAN+rVV10": 0.97, "RPBE": 0.78}, {"member": "graphene", "note": "In PBEsol and rev-vdW-DF2 its lone adatom is another, from a wider search. Its own record lists doubts.", "r²SCAN+rVV10": -2.16, "PBEsol": -2.22, "rev-vdW-DF2": -2.11}, {"member": "hydroxylated monoclinic HfO₂(-111), with 2.3 terminal OH and 2.3 bridging OH per nm²", "note": "Its flat form's atoms differ in height by 0.9 Å, so that form isn't a level layer. A reacted structure lies 1.1 eV lower in r²SCAN+rVV10. Its own record lists doubts.", "r²SCAN+rVV10": -2.24, "rev-vdW-DF2": -2.22}, {"member": "monolayer 1T-HfS₂", "note": "Its flat form's atoms differ in height by 1.5 Å, so that form isn't a level layer. A reacted structure lies 1.5 eV lower in r²SCAN+rVV10. Its own record lists doubts.", "r²SCAN+rVV10": -1.8, "PBEsol": -1.87, "rev-vdW-DF2": -1.8, "HSE06+D3(BJ)": -1.4}, {"member": "monolayer 1T-PtSe₂", "note": "Its flat form's atoms differ in height by 1.6 Å, so that form isn't a level layer. A reacted structure lies 9.5 eV lower in r²SCAN+rVV10. Its own record lists doubts.", "r²SCAN+rVV10": -1.94, "rev-vdW-DF2": -2.12, "HSE06+D3(BJ)": -1.17}, {"member": "monolayer 1T-SnS₂", "note": "Its flat form's atoms differ in height by 1.5 Å, so that form isn't a level layer. A reacted structure lies 8.2 eV lower in r²SCAN+rVV10. Its own record lists doubts.", "r²SCAN+rVV10": -1.98, "PBEsol": -1.81, "HSE06+D3(BJ)": -1.77}, {"member": "monolayer MoSe₂", "note": "A reacted structure lies 2.6 eV lower in r²SCAN+rVV10. In PBEsol and rev-vdW-DF2 its lone adatom is another, from a wider search. Its own record lists doubts.", "r²SCAN+rVV10": -2.12, "PBEsol": -2.49, "rev-vdW-DF2": -2.04, "HSE06+D3(BJ)": -1.33}, {"member": "monolayer MoS₂", "note": "Its own record lists doubts.", "r²SCAN+rVV10": -2.48, "PBEsol": -2.82, "rev-vdW-DF2": -2.29}, {"member": "monolayer MoTe₂", "note": "A reacted structure lies 10.8 eV lower in r²SCAN+rVV10. Its own record lists doubts.", "r²SCAN+rVV10": -2.02, "PBEsol": -2.34, "rev-vdW-DF2": -1.93, "HSE06+D3(BJ)": -1.31}, {"member": "monolayer WSe₂", "note": "Its own record lists doubts.", "r²SCAN+rVV10": -2.11, "PBEsol": -2.49, "rev-vdW-DF2": -2.03, "HSE06+D3(BJ)": -1.32}, {"member": "monolayer WS₂", "note": "In rev-vdW-DF2 its lone adatom is another, from a wider search. Its own record lists doubts.", "r²SCAN+rVV10": -2.44, "PBEsol": -2.9, "rev-vdW-DF2": -2.36, "HSE06+D3(BJ)": -1.73}, {"member": "monolayer h-BN", "note": "Its own record lists doubts.", "r²SCAN+rVV10": -2.6, "PBEsol": -2.92, "rev-vdW-DF2": -2.89, "HSE06+D3(BJ)": -2.13}, {"member": "α-cristobalite SiO₂(101) with 4.9 F per nm²", "note": "Its flat form's atoms differ in height by 0.8 Å, so that form isn't a level layer. A reacted structure lies 0.8 eV lower in r²SCAN+rVV10. Its own record lists doubts.", "r²SCAN+rVV10": -3.11, "PBEsol": -3.42, "rev-vdW-DF2": -2.95, "HSE06+D3(BJ)": -2.84}]}, {"quantity": "binding per atom, against lone adatoms, in eV", "methods_and_checks": ["Slab DFT in our DFT code, on the lowest flat and heaped clusters that a search with learned potentials and DFT found. Each semilocal method relaxed those, and any hybrid's or VASP's values are single points. A positive binding is a gain. One that breaks or much stretches a bond of the slab counts as reacted, and is used only where no other was found, or where most clusters react. A cluster is heaped if an atom sits on top of others, or stands over 1.2 Å above one and clearly further from the slab, so an upright one counts. Any other is called flat, and can be tilted, puckered or even three-dimensional. Either may be a saddle. This method missed our own marks against measurements. In r²SCAN+rVV10, dimers' binding on metals had a median error of 47% (0.09 eV; always guessing the measured median gives 34%), too strong in 6 of 14, with the right sign in 10 of 11 changes over 0.1 eV. Lone atoms' binding, nearly all on metals, had a median error of 26% (0.53 eV; always guessing the measured median gives 15%), too strong in 21 of 26, with the right sign in 48 of 62 changes over 0.1 eV. Whether the flat cluster of six is the lower gave the observed wetting in 50 of 59 pairs, and wrongly said 'wets' in 9 and 'does not wet' in 0, while guessing that metals alone are wetted gets 50. No nitride, silica or passivated face was among these. The search can miss a form's lowest cluster, and the slab, its mesh or a sheet's cell can be too small. A search of twice the effort from another seed, on 25 random pairs whose surface mostly stays intact, ended over 0.1 eV lower for 8 of 129 structures and as much higher for 1 (by at most 1.2 eV, or 11% of that one's binding against free atoms). It found 6 forms that the first hadn't, and missed 3. With a denser mesh (and a metal one layer thicker) or a wider sheet, the binding per atom of 12 clusters of four against free atoms moved by at most 0.09 eV (2%). Heaped less flat moved by at most 0.11 eV (10% of its mean size), but for one case whose new search missed the lowest heap, by 2.0 eV."], "members": [{"member": "Ag(111)", "note": "A reacted structure lies 0.4 eV lower in r²SCAN+rVV10. Its own record lists doubts.", "r²SCAN+rVV10": 1.71, "RPBE": 2.1, "PBEsol": 2.6}, {"member": "Al(111)", "note": "A reacted structure lies 6.1 eV lower in r²SCAN+rVV10. Its own record lists doubts.", "r²SCAN+rVV10": 1.57, "RPBE": 1.53, "PBEsol": 1.75}, {"member": "Co(0001)", "note": "Its own record lists doubts.", "RPBE": 1.0, "r²SCAN+rVV10": 1.21}, {"member": "Cu(100)", "note": "Its own record lists doubts.", "r²SCAN+rVV10": 1.67, "RPBE": 1.93, "PBEsol": 2.33}, {"member": "Cu(111)", "note": "A reacted structure lies 0.5 eV lower in r²SCAN+rVV10. Its own record lists doubts.", "r²SCAN+rVV10": 1.59, "RPBE": 1.89, "PBEsol": 2.4}, {"member": "Ir(111)", "note": "Its own record lists doubts.", "r²SCAN+rVV10": 0.33, "RPBE": 0.28}, {"member": "Mo(110)", "r²SCAN+rVV10": 0.48, "RPBE": 0.41, "PBEsol": 0.55}, {"member": "Pt(111)", "note": "A reacted structure lies 2.1 eV lower in r²SCAN+rVV10. Its own record lists doubts.", "r²SCAN+rVV10": 0.51, "PBEsol": 0.65}, {"member": "Rh(111)", "note": "Its own record lists doubts.", "PBEsol": 0.48, "r²SCAN+rVV10": 0.45, "RPBE": 0.39}, {"member": "Ru(0001)", "r²SCAN+rVV10": 0.09, "RPBE": 0.09, "PBEsol": 0.17}, {"member": "Ru(0001), with a quarter layer of O in hcp hollows (2×2)", "note": "A reacted structure lies 8.6 eV lower in r²SCAN+rVV10. Its own record lists doubts.", "r²SCAN+rVV10": 0.81}, {"member": "Ta(110)", "r²SCAN+rVV10": 0.56, "RPBE": 0.49, "PBEsol": 0.65}, {"member": "Ti(0001)", "note": "A reacted structure lies 0.3 eV lower in PBEsol. Its own record lists doubts.", "PBEsol": 0.68, "r²SCAN+rVV10": 0.85, "RPBE": 0.69}, {"member": "TiN(111), with a full layer of F in the places of the next N", "note": "A reacted structure lies 2.8 eV lower in r²SCAN+rVV10. Its own record lists doubts.", "RPBE": 2.99, "PBEsol": 3.93}, {"member": "TiN(111), with a full layer of NH in the places of the next N", "note": "A reacted structure lies 7.3 eV lower in r²SCAN+rVV10. Its own record lists doubts.", "r²SCAN+rVV10": 0.95, "RPBE": 0.98, "PBEsol": 0.69}, {"member": "TiN(111), with a full layer of O in the places of the next N", "note": "Its own record lists doubts.", "r²SCAN+rVV10": 0.91, "RPBE": 0.95, "PBEsol": 0.72}, {"member": "TiN(111), with a full layer of O in the places of the next N, and H on one O in three", "note": "A reacted structure lies 1.2 eV lower in r²SCAN+rVV10. Its own record lists doubts.", "r²SCAN+rVV10": 2.1, "RPBE": 2.16, "PBEsol": 1.97}, {"member": "W(110)", "note": "Its own record lists doubts.", "r²SCAN+rVV10": 0.33, "RPBE": 0.27, "PBEsol": 0.44}, {"member": "a free monolayer of MoS₂, with one top S in 16 missing", "note": "The lone adatom sits in the cell's one vacancy, so a binding against lone adatoms or smaller clusters sets one cluster on one vacancy against parts that each have their own. It's far weaker than the binding of an atom that arrives over the perfect sheet, and a negative value doesn't mean that the atoms repel. Its flat form's atoms differ in height by 1.7 Å, so that form isn't a level layer. Its own record lists doubts.", "r²SCAN+rVV10": 0.11, "PBEsol": 0.54, "rev-vdW-DF2": 0.45, "HSE06+D3(BJ)": -0.43}, {"member": "bare AlN(10-10)", "note": "Its flat form's atoms differ in height by 0.9 Å, so that form isn't a level layer. Its own record lists doubts.", "r²SCAN+rVV10": 1.87, "PBEsol": 2.24, "rev-vdW-DF2": 2.17, "HSE06+D3(BJ)": 1.74}, {"member": "bare C54-TiSi₂(001)", "note": "A reacted structure lies 2.6 eV lower in r²SCAN+rVV10. Its own record lists doubts.", "r²SCAN+rVV10": 0.82, "RPBE": 0.76, "PBEsol": 0.86}, {"member": "bare CoSi₂(111), ending in a Si–Co–Si trilayer", "note": "Its flat form's atoms differ in height by 1.1 Å, so that form isn't a level layer. Its own record lists doubts.", "r²SCAN+rVV10": -0.93, "RPBE": -0.68}, {"member": "bare GaN(10-10)", "note": "Its flat form's atoms differ in height by 0.9 Å, so that form isn't a level layer. Its own record lists doubts.", "r²SCAN+rVV10": 1.48, "PBEsol": 1.8, "rev-vdW-DF2": 1.61, "HSE06+D3(BJ)": 1.47}, {"member": "bare IrO₂(110)", "note": "A reacted structure lies 1.6 eV lower in r²SCAN+rVV10. Its own record lists doubts.", "r²SCAN+rVV10": 0.2, "RPBE": 0.44, "PBEsol": 0.54}, {"member": "bare MgO(100)", "note": "Its flat form's atoms differ in height by 1.1 Å, so that form isn't a level layer. Its own record lists doubts.", "r²SCAN+rVV10": 2.55, "PBEsol": 3.8, "rev-vdW-DF2": 3.52, "HSE06+D3(BJ)": 2.24}, {"member": "bare NiAl(110)", "note": "In RPBE its lone adatom is another, from a wider search. Its own record lists doubts.", "r²SCAN+rVV10": 1.52, "RPBE": 1.67}, {"member": "bare RuAl(110)", "note": "Its own record lists doubts.", "PBEsol": 0.39, "RPBE": 0.44}, {"member": "bare RuO₂(110)", "note": "Its flat form's atoms differ in height by 0.9 Å, so that form isn't a level layer. A reacted structure lies 5.8 eV lower in PBEsol. In r²SCAN+rVV10 and RPBE its lone adatom is another, from a wider search. Its own record lists doubts.", "PBEsol": 0.82, "r²SCAN+rVV10": 0.61, "RPBE": 0.22}, {"member": "bare Si(100), with buckled dimers (p(2×2))", "note": "Its flat form's atoms differ in height by 1.9 Å, so that form isn't a level layer. A reacted structure lies 1.0 eV lower in r²SCAN+rVV10. Its own record lists doubts.", "r²SCAN+rVV10": 0.63, "PBEsol": 0.36, "HSE06+D3(BJ)": 0.87}, {"member": "bare Si₀.₅Ge₀.₅(100), with buckled dimers (p(2×2))", "note": "Its flat form's atoms differ in height by 1.3 Å, so that form isn't a level layer. Its heaped form reaches 2.1 Å deeper than the flat one, into the surface or a hollow of it, and so isn't a mound on top. A reacted structure lies 1.2 eV lower in r²SCAN+rVV10. Its own record lists doubts.", "r²SCAN+rVV10": 0.67, "rev-vdW-DF2": 0.91, "HSE06+D3(BJ)": 0.87}, {"member": "bare TaC(100)", "note": "Its own record lists doubts.", "r²SCAN+rVV10": 1.66, "RPBE": 1.63}, {"member": "bare TiC(100)", "note": "Its own record lists doubts.", "r²SCAN+rVV10": 1.21, "RPBE": 1.16, "PBEsol": 1.27}, {"member": "bare TiN(100)", "note": "Its own record lists doubts.", "r²SCAN+rVV10": 2.1, "RPBE": 2.16, "PBEsol": 2.38}, {"member": "bare TiN(111), ending in Ti", "note": "Its own record lists doubts.", "PBEsol": 1.09, "r²SCAN+rVV10": 1.01, "RPBE": 0.96}, {"member": "bare WC(0001), ending in W", "note": "Its own record lists doubts.", "r²SCAN+rVV10": 0.49, "RPBE": 0.45, "PBEsol": 0.58}, {"member": "bare ZrN(100)", "note": "Its own record lists doubts.", "r²SCAN+rVV10": 1.52, "RPBE": 1.61, "PBEsol": 1.74}, {"member": "bare cubic TaN(100), distorted", "note": "A reacted structure lies 0.6 eV lower in PBEsol. Its own record lists doubts.", "PBEsol": 1.64}, {"member": "bare hexagonal La₂O₃(0001)", "note": "Its flat form's atoms differ in height by 0.8 Å, so that form isn't a level layer. Its own record lists doubts.", "r²SCAN+rVV10": 2.75, "PBEsol": 3.6, "rev-vdW-DF2": 3.29, "HSE06+D3(BJ)": 2.37}, {"member": "bare monoclinic HfO₂(-111)", "note": "Its own record lists doubts.", "r²SCAN+rVV10": 2.52, "PBEsol": 3.43, "rev-vdW-DF2": 3.16, "HSE06+D3(BJ)": 2.26}, {"member": "bare monoclinic WO₃(001)", "note": "In r²SCAN+rVV10 the lone adatom has sunk into the surface, while 3 of the 6 atoms of the cluster that the energies use lie over 1.5 Å higher. So its bindings against lone adatoms include the cost of bringing those up, and don't say how atoms bind when they meet on top of the surface. Its flat form's atoms differ in height by 0.8 Å, so that form isn't a level layer. Its own record lists doubts.", "r²SCAN+rVV10": -0.34, "PBEsol": -0.43, "rev-vdW-DF2": -0.14, "HSE06+D3(BJ)": 0.02}, {"member": "bare monoclinic ZrO₂(-111)", "note": "Its own record lists doubts.", "r²SCAN+rVV10": 2.43, "PBEsol": 2.73, "rev-vdW-DF2": 2.69, "HSE06+D3(BJ)": 2.25}, {"member": "bare rutile TiO₂(110)", "note": "Its own record lists doubts.", "r²SCAN+rVV10": 1.58, "PBEsol": 2.01, "HSE06+D3(BJ)": 1.55}, {"member": "bare tetragonal W₂N(001), of the β-Mo₂N type", "note": "A reacted structure lies 1.5 eV lower in PBEsol. Its own record lists doubts.", "PBEsol": 0.77, "r²SCAN+rVV10": 0.76, "RPBE": 0.73}, {"member": "bare α-Al₂O₃(0001)", "note": "Its flat form's atoms differ in height by 1.6 Å, so that form isn't a level layer. Its own record lists doubts.", "r²SCAN+rVV10": 2.37, "PBEsol": 3.19, "rev-vdW-DF2": 2.95, "HSE06+D3(BJ)": 2.2}, {"member": "bare α-MoO₃(010)", "note": "Its heaped form reaches 1.3 Å deeper than the flat one, into the surface or a hollow of it, and so isn't a mound on top. In HSE06+D3(BJ) a structure is from another search. Its own record lists doubts.", "r²SCAN+rVV10": 0.03, "PBEsol": 0.24, "rev-vdW-DF2": 0.23, "HSE06+D3(BJ)": 0.02}, {"member": "bare β-Mo₂N(001)", "note": "Its own record lists doubts.", "PBEsol": 0.92, "r²SCAN+rVV10": 1.0, "RPBE": 1.03}, {"member": "bare β-Si₃N₄(0001)", "note": "Its flat form's atoms differ in height by 0.9 Å, so that form isn't a level layer. Its heaped form reaches 1.3 Å deeper than the flat one, into the surface or a hollow of it, and so isn't a mound on top. Its own record lists doubts.", "r²SCAN+rVV10": -0.2, "PBEsol": -0.06, "rev-vdW-DF2": -0.03, "HSE06+D3(BJ)": -0.32}, {"member": "bare θ-TaN(0001), ending in Ta", "note": "Its own record lists doubts.", "PBEsol": 0.56, "r²SCAN+rVV10": 0.41, "RPBE": 0.37}, {"member": "fluorinated α-Al₂O₃(0001), with 15.3 bridging F per nm²", "note": "Its own record lists doubts.", "r²SCAN+rVV10": 2.51, "PBEsol": 3.83, "rev-vdW-DF2": 3.48, "HSE06+D3(BJ)": 2.16}, {"member": "graphene", "note": "In PBEsol and rev-vdW-DF2 its lone adatom is another, from a wider search. Its own record lists doubts.", "r²SCAN+rVV10": 2.68, "PBEsol": 3.42, "rev-vdW-DF2": 3.45}, {"member": "hydroxylated monoclinic HfO₂(-111), with 2.3 terminal OH and 2.3 bridging OH per nm²", "note": "Its flat form's atoms differ in height by 0.9 Å, so that form isn't a level layer. A reacted structure lies 1.1 eV lower in r²SCAN+rVV10. Its own record lists doubts.", "r²SCAN+rVV10": 2.23, "PBEsol": 2.7, "rev-vdW-DF2": 2.63, "HSE06+D3(BJ)": 2.03}, {"member": "hydroxylated α-Al₂O₃(0001), with 15.3 bridging OH per nm²", "note": "A reacted structure lies 1.9 eV lower in r²SCAN+rVV10. Its own record lists doubts.", "r²SCAN+rVV10": 2.48, "PBEsol": 3.79, "rev-vdW-DF2": 3.46, "HSE06+D3(BJ)": 2.13}, {"member": "monolayer 1T-HfS₂", "note": "Its flat form's atoms differ in height by 1.5 Å, so that form isn't a level layer. A reacted structure lies 1.5 eV lower in r²SCAN+rVV10. Its own record lists doubts.", "r²SCAN+rVV10": 0.53, "PBEsol": 0.36, "rev-vdW-DF2": 0.49, "HSE06+D3(BJ)": 0.27}, {"member": "monolayer 1T-PtSe₂", "note": "Its flat form's atoms differ in height by 1.6 Å, so that form isn't a level layer. A reacted structure lies 9.5 eV lower in r²SCAN+rVV10. Its own record lists doubts.", "r²SCAN+rVV10": 1.89, "PBEsol": 2.26, "rev-vdW-DF2": 2.13, "HSE06+D3(BJ)": 1.72}, {"member": "monolayer 1T-SnS₂", "note": "Its flat form's atoms differ in height by 1.5 Å, so that form isn't a level layer. A reacted structure lies 8.2 eV lower in r²SCAN+rVV10. Its own record lists doubts.", "r²SCAN+rVV10": -0.39, "PBEsol": -0.47, "rev-vdW-DF2": -0.58, "HSE06+D3(BJ)": -0.39}, {"member": "monolayer MoSe₂", "note": "A reacted structure lies 2.6 eV lower in r²SCAN+rVV10. In PBEsol and rev-vdW-DF2 its lone adatom is another, from a wider search. Its own record lists doubts.", "r²SCAN+rVV10": 2.28, "rev-vdW-DF2": 2.94, "HSE06+D3(BJ)": 1.92}, {"member": "monolayer MoS₂", "note": "Its own record lists doubts.", "r²SCAN+rVV10": 2.28, "HSE06+D3(BJ)": 1.9}, {"member": "monolayer MoTe₂", "note": "In r²SCAN+rVV10 the lone adatom has sunk into the surface, while 6 of the 6 atoms of the cluster that the energies use lie over 1.5 Å higher. So its bindings against lone adatoms include the cost of bringing those up, and don't say how atoms bind when they meet on top of the surface. A reacted structure lies 10.8 eV lower in r²SCAN+rVV10. Its own record lists doubts.", "r²SCAN+rVV10": 0.01, "PBEsol": 0.37, "rev-vdW-DF2": 0.22, "HSE06+D3(BJ)": -0.57}, {"member": "monolayer WSe₂", "note": "Its own record lists doubts.", "r²SCAN+rVV10": 2.41, "HSE06+D3(BJ)": 2.06}, {"member": "monolayer WS₂", "note": "In rev-vdW-DF2 its lone adatom is another, from a wider search. Its own record lists doubts.", "r²SCAN+rVV10": 2.49, "HSE06+D3(BJ)": 2.18}, {"member": "monolayer h-BN", "note": "Its own record lists doubts.", "r²SCAN+rVV10": 2.65, "PBEsol": 3.99, "rev-vdW-DF2": 3.62, "HSE06+D3(BJ)": 2.31}, {"member": "α-cristobalite SiO₂(101) with 2.4 OSiMe₃ and 2.4 OH per nm²", "note": "In r²SCAN+rVV10 the lone adatom has sunk into the surface, while 3 of the 6 atoms of the cluster that the energies use lie over 1.5 Å higher. So its bindings against lone adatoms include the cost of bringing those up, and don't say how atoms bind when they meet on top of the surface. A reacted structure lies 2.1 eV lower in r²SCAN+rVV10. Its own record lists doubts.", "r²SCAN+rVV10": 2.51, "PBEsol": 3.89, "rev-vdW-DF2": 3.44, "HSE06+D3(BJ)": 2.16}, {"member": "α-cristobalite SiO₂(101) with 4.9 Cl per nm²", "note": "A reacted structure lies 2.7 eV lower in r²SCAN+rVV10. Its own record lists doubts.", "r²SCAN+rVV10": 2.57, "PBEsol": 3.9, "rev-vdW-DF2": 3.52, "HSE06+D3(BJ)": 2.21}, {"member": "α-cristobalite SiO₂(101) with 4.9 F per nm²", "note": "Its flat form's atoms differ in height by 0.8 Å, so that form isn't a level layer. A reacted structure lies 0.8 eV lower in r²SCAN+rVV10. Its own record lists doubts.", "r²SCAN+rVV10": 2.75, "PBEsol": 4.1, "rev-vdW-DF2": 3.69, "HSE06+D3(BJ)": 2.43}, {"member": "α-cristobalite SiO₂(101) with 4.9 NH₂ per nm²", "note": "A reacted structure lies 0.5 eV lower in r²SCAN+rVV10. Its own record lists doubts.", "r²SCAN+rVV10": 2.54, "PBEsol": 3.84, "rev-vdW-DF2": 3.5, "HSE06+D3(BJ)": 2.22}, {"member": "α-cristobalite SiO₂(101) with 4.9 Si–CH₃ per nm²", "note": "A reacted structure lies 0.8 eV lower in r²SCAN+rVV10. Its own record lists doubts.", "r²SCAN+rVV10": 2.55, "PBEsol": 3.89, "rev-vdW-DF2": 3.5, "HSE06+D3(BJ)": 2.23}, {"member": "α-cristobalite SiO₂(101) with 4.9 Si–H per nm²", "note": "A reacted structure lies 3.4 eV lower in r²SCAN+rVV10. Its own record lists doubts.", "r²SCAN+rVV10": 2.55, "PBEsol": 3.87, "rev-vdW-DF2": 3.52, "HSE06+D3(BJ)": 2.23}, {"member": "α-cristobalite SiO₂(101) with 4.9 single silanols per nm²", "note": "A reacted structure lies 2.2 eV lower in r²SCAN+rVV10. Its own record lists doubts.", "r²SCAN+rVV10": 2.59, "PBEsol": 3.85, "rev-vdW-DF2": 3.56, "HSE06+D3(BJ)": 2.31}, {"member": "β-Si₃N₄(10-10) with 4.5 NH₂ and 4.5 NH per nm²", "note": "Its own record lists doubts.", "r²SCAN+rVV10": 2.63, "PBEsol": 3.86, "rev-vdW-DF2": 3.57, "HSE06+D3(BJ)": 2.35}, {"member": "θ-TaN(0001), with a full layer of NH in the places of the next N", "note": "A reacted structure lies 5.8 eV lower in PBEsol. Its own record lists doubts.", "PBEsol": 1.02, "r²SCAN+rVV10": 0.77}]}, {"quantity": "energy per atom over the bulk metal, in eV"}]}